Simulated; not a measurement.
{"formula": "La5In2Bi2", "space_group": "Cmce", "property": "plasma frequency and Fermi velocity", "method": {"name": "r²SCAN+rVV10", "program": "The DFT code and BoltzTraP2 26.3.1", "known_error": "In our tests on 28 metals, its plasma frequencies missed the measured ones by 13% in the median and were mostly too high, most of all in the magnets Fe and FeSn, at 1.7 and 2.6 times the measured."}, "notes": ["BoltzTraP2 interpolated the bands from 1156 irreducible k-points. The sums over the Fermi surface are at 300 K, without spin–orbit coupling. The plasma frequency is Drude's, unscreened. All electrons are taken to have one mean free path λ, which isn't calculated. Correlations that make electrons heavier are left out.", "These are the figures of the magnetic order that is given, and can change much with that order."], "caution": "The crystal's structure or ground state is in some doubt; see the notes after the results.", "structure": {"cell": {"a": 16.506, "b": 8.635, "c": 8.637}, "sites": [["La", "4a", 0, 0, 0], ["La", "16g", 0.1367, 0.1744, 0.3299], ["In", "8f", 0, 0.1221, 0.6215], ["Bi", "8d", 0.2042, 0, 0]], "relaxed_in": "r²SCAN+rVV10", "starting_structure": "a guess, made by putting other elements into a known structure and scaling its cell"}, "values": {"plasma_frequency_eV": 1.12, "rms_fermi_velocity_1e5_m_per_s": 1.55, "resistivity_times_mean_free_path_1e-16_ohm_m2": 66.8, "lowest_plasma_frequency_eV": 1.01, "highest_plasma_frequency_eV": 1.21, "resistivity_times_mean_free_path_along_best_axis_1e-16_ohm_m2": 58.9, "resistivity_times_mean_free_path_along_worst_axis_1e-16_ohm_m2": 78.0, "spin_polarisation_of_current_percent": 84}, "ground_state": {"method": "r²SCAN+rVV10", "program": "dft", "energy_above_hull_meV_per_atom": 0, "magnetic_order": "ferromagnetic", "kind_of_order_is_decided_in_this_method": false}, "notes_on_the_results": {"notes": ["The plasma frequency is 1.21 eV along c, 1.13 along b and 1.01 along a, with a root mean square of 1.12.", "The resistivity times λ is 58.9 × 10⁻¹⁶ Ω m² along c, 66.1 along b and 78.0 along a, with a harmonic mean of 66.8.", "The mean plasma frequency is 1.07 eV for the majority spin and 0.32 eV for the minority spin, which add in squares. In these sums the two spins have 0.63 and 0.05 states per eV and atom, with root-mean-square velocities of 1.55 and 1.65 × 10⁵ m/s. With one relaxation time, the current's spin polarisation is 84%, in favour of the majority spin.", "The remaining notes are on the crystal's structure and ground state.", "The magnetic order is undecided, since a rougher run with opposed spins, which are slight within the atomic spheres, ended near or below parallel spins and wasn't followed up. DFT often gives a metal weak moments that the real one lacks, so this one's may not be real."]}, "run_times": {"this_property": ["r²SCAN+rVV10 single point with band energies, 10 runs (18 atoms, 144 k-points, spin-polarised): from 60 s (bands at 36 k-points) to 6.9 min (bands at 578 k-points) on 16 vCPUs, summing to 33 min.", "BoltzTraP2, band interpolation and Boltzmann transport, 5 runs (18 atoms, 18 bands): from 4 s (36 irreducible k-points) to 13 s (1,156 irreducible k-points) on 4 vCPUs (AMD EPYC), summing to 31 s.", "Together these used 8.9 vCPU-hours."]}}